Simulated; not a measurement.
{"series": "Adsorption of GeH4 on rutile TiO₂(110)", "what_changes": "how the surface is ended", "about": "These values are gathered from the members' own records, and the series may have further members that aren't given here. A pair of members is compared in the methods that have both. The methods disagree on it if two put it in opposite orders, each by more than any stated margin, and it's otherwise too close to tell if one is within that margin. Signs are counted likewise. A percentage is null where the mean size is within the margin. Agreement between methods doesn't show that they're right.", "quantities": [{"quantity": "adsorption energy, in eV", "methods_and_checks": ["Plane-wave PAW DFT, with one adsorbate in a periodic slab's cell. A learned potential proposed the poses, r²SCAN+rVV10 relaxed the best, and the other functionals took its lowest structure, which they relaxed again on metals and left as it was elsewhere, so another form may be lower in them. Each value is for the lowest structure found in which the adsorbate stays whole, counted from the clean slab and the free adsorbate, and is negative for binding. A member that reacted in every start, or in effect in its lowest structure, is missing. Reactions weren't searched for and no barrier was calculated, so a member with no remark on a lower product may be only metastable too. Members can also differ in their cell, as each one's coverage shows, and unlike surfaces in their slab's thickness and in how fully they're ended."], "members": [{"member": "bare rutile TiO₂(110)", "note": "0.9 per nm²; H partly bonded to the surface's Ti at 2.41 Å; the search also met a lower product of a reaction, at -0.78 eV in r²SCAN+rVV10; that product may have a partly filled band, so its energy may depend more than usual on the coverage; its class is unchecked against measurements; its own record has a doubt", "r²SCAN+rVV10": -0.48, "rev-vdW-DF2": -0.39, "RPBE-D3": -0.47, "HSE06-D3": -0.58, "ωB97M-V": -0.51}, {"member": "chlorinated rutile TiO₂(110), with 2.6 terminal Cl and 2.6 bridging Cl per nm²", "note": "0.9 per nm²; H bonded to the surface's Ti at 2.20 Å; the search also met a lower product of a reaction, at -0.63 eV in r²SCAN+rVV10; its class is unchecked against measurements", "r²SCAN+rVV10": -0.57, "rev-vdW-DF2": -0.48, "RPBE-D3": -0.55, "HSE06-D3": -0.7, "ωB97M-V": -0.64}, {"member": "fluorinated rutile TiO₂(110), with 5.2 terminal F and 5.2 bridging F per nm²", "note": "0.9 per nm²; no bond to the surface; counted from a metastable form of the clean slab; the search also met a lower product of a reaction, at -1.01 eV in r²SCAN+rVV10; that product may have a partly filled band, so its energy may depend more than usual on the coverage; its class is unchecked against measurements; its own record has a doubt", "r²SCAN+rVV10": -0.18, "rev-vdW-DF2": -0.15, "RPBE-D3": -0.2, "HSE06-D3": -0.27, "ωB97M-V": -0.2}], "agreement": {"margin": 0.05, "all methods": {"on_each_member's_sign": {"agree": 3, "disagree": 0}, "on_each_pair's_order": {"agree": 3, "disagree": 0}}, "rev-vdW-DF2 against r²SCAN+rVV10": {"on_each_member's_sign": {"agree": 3, "disagree": 0}, "on_each_pair's_order": {"agree": 3, "disagree": 0}, "mean_difference": 0.07, "mean_absolute_difference_as_percent_of_the_mean_size": 17.1, "mean_absolute_difference_in_changes_between_members_as_percent_of_their_mean_size": 15.4}, "RPBE-D3 against r²SCAN+rVV10": {"on_each_member's_sign": {"agree": 3, "disagree": 0}, "on_each_pair's_order": {"agree": 3, "disagree": 0}, "mean_difference": 0.00333, "mean_absolute_difference_as_percent_of_the_mean_size": 4.1, "mean_absolute_difference_in_changes_between_members_as_percent_of_their_mean_size": 10.3}, "HSE06-D3 against r²SCAN+rVV10": {"on_each_member's_sign": {"agree": 3, "disagree": 0}, "on_each_pair's_order": {"agree": 3, "disagree": 0}, "mean_difference": -0.107, "mean_absolute_difference_as_percent_of_the_mean_size": 26.0, "mean_absolute_difference_in_changes_between_members_as_percent_of_their_mean_size": 10.3}, "ωB97M-V against r²SCAN+rVV10": {"on_each_member's_sign": {"agree": 3, "disagree": 0}, "on_each_pair's_order": {"agree": 3, "disagree": 0}, "mean_difference": -0.04, "mean_absolute_difference_as_percent_of_the_mean_size": 9.8, "mean_absolute_difference_in_changes_between_members_as_percent_of_their_mean_size": 12.8}}}]}